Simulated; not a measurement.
{"series": "Adsorption of fluorinating gases on hydroxylated β-Ga₂O₃(010), with 5.8 terminal OH and 5.8 bridging OH per nm²", "what_changes": "the gas", "about": "These values are gathered from the members' own records, and the series may have further members that aren't given here. A pair of members is compared in the methods that have both. The methods disagree on it if two put it in opposite orders, each by more than any stated margin, and it's otherwise too close to tell if one is within that margin. Signs are counted likewise. A percentage is null where the mean size is within the margin. Agreement between methods doesn't show that they're right.", "quantities": [{"quantity": "adsorption energy, in eV", "methods_and_checks": ["Plane-wave PAW DFT, with one adsorbate in a periodic slab's cell. A learned potential proposed the poses, r²SCAN+rVV10 relaxed the best, and the other functionals took its lowest structure, which they relaxed again on metals and left as it was elsewhere, so another form may be lower in them. Each value is for the lowest structure found in which the adsorbate stays whole, counted from the clean slab and the free adsorbate, and is negative for binding. A member that reacted in every start, or in effect in its lowest structure, is missing. Reactions weren't searched for and no barrier was calculated, so a member with no remark on a lower product may be only metastable too. Members can also differ in their cell, as each one's coverage shows, and unlike surfaces in their slab's thickness and in how fully they're ended."], "members": [{"member": "HF", "note": "0.7 per nm²; hydrogen-bonded; counted from a metastable form of the clean slab; the search also met a lower product of a reaction, at -1.23 eV in r²SCAN+rVV10; its class is unchecked against measurements", "r²SCAN+rVV10": -0.86, "rev-vdW-DF2": -0.78, "RPBE-D3": -0.69, "HSE06-D3": -0.8, "ωB97M-V": -0.74}, {"member": "F2", "note": "0.7 per nm²; F partly bonded to the surface's O at 1.87 Å, hydrogen-bonded, with 1 F–F bond much stretched; counted from a metastable form of the clean slab; the search also met a lower product of a reaction, at -2.46 eV in r²SCAN+rVV10; its class is unchecked against measurements; its own record has a doubt", "r²SCAN+rVV10": -0.54, "rev-vdW-DF2": -0.68, "RPBE-D3": -0.49, "HSE06-D3": 0.09, "ωB97M-V": 0.41}, {"member": "NF3", "note": "0.7 per nm²; hydrogen-bonded; counted from a metastable form of the clean slab; the search also met a lower product of a reaction, at -4.50 eV in r²SCAN+rVV10; its class is unchecked against measurements", "r²SCAN+rVV10": -0.37, "rev-vdW-DF2": -0.23, "RPBE-D3": -0.15, "HSE06-D3": -0.19, "ωB97M-V": -0.34}, {"member": "SF6", "note": "0.7 per nm²; no bond to the surface; counted from a metastable form of the clean slab; its class is unchecked against measurements", "r²SCAN+rVV10": -0.4, "rev-vdW-DF2": -0.23, "RPBE-D3": -0.23, "HSE06-D3": -0.29, "ωB97M-V": -0.37}, {"member": "ClF3", "note": "0.7 per nm²; F bonded to the surface's Ga at 1.93 Å, with 1 Cl–F bond much stretched; counted from a metastable form of the clean slab; the search also met a lower product of a reaction, at -2.56 eV in r²SCAN+rVV10; its class is unchecked against measurements; its own record has a doubt", "r²SCAN+rVV10": -1.27, "rev-vdW-DF2": -1.13, "RPBE-D3": -0.94, "HSE06-D3": -0.92, "ωB97M-V": -0.92}, {"member": "XeF2", "note": "0.7 per nm²; F bonded to the surface's Ga at 2.18 Å, hydrogen-bonded; counted from a metastable form of the clean slab; the search also met a lower product of a reaction, at -1.47 eV in r²SCAN+rVV10; its class is unchecked against measurements", "r²SCAN+rVV10": -0.79, "rev-vdW-DF2": -0.58, "RPBE-D3": -0.53, "HSE06-D3": -0.64, "ωB97M-V": -0.78}], "agreement": {"margin": 0.05, "all methods": {"on_each_member's_sign": {"agree": 5, "disagree": 1}, "on_each_pair's_order": {"agree": 10, "disagree": 3, "too_close_to_tell": 2}}, "rev-vdW-DF2 against r²SCAN+rVV10": {"on_each_member's_sign": {"agree": 6, "disagree": 0}, "on_each_pair's_order": {"agree": 13, "disagree": 1, "too_close_to_tell": 1}, "mean_difference": 0.1, "mean_absolute_difference_as_percent_of_the_mean_size": 20.8, "mean_absolute_difference_in_changes_between_members_as_percent_of_their_mean_size": 33.0}, "RPBE-D3 against r²SCAN+rVV10": {"on_each_member's_sign": {"agree": 6, "disagree": 0}, "on_each_pair's_order": {"agree": 13, "disagree": 0, "too_close_to_tell": 2}, "mean_difference": 0.2, "mean_absolute_difference_as_percent_of_the_mean_size": 28.4, "mean_absolute_difference_in_changes_between_members_as_percent_of_their_mean_size": 28.1}, "HSE06-D3 against r²SCAN+rVV10": {"on_each_member's_sign": {"agree": 5, "disagree": 1}, "on_each_pair's_order": {"agree": 12, "disagree": 2, "too_close_to_tell": 1}, "mean_difference": 0.247, "mean_absolute_difference_as_percent_of_the_mean_size": 35.0, "mean_absolute_difference_in_changes_between_members_as_percent_of_their_mean_size": 58.7}, "ωB97M-V against r²SCAN+rVV10": {"on_each_member's_sign": {"agree": 5, "disagree": 1}, "on_each_pair's_order": {"agree": 11, "disagree": 2, "too_close_to_tell": 2}, "mean_difference": 0.248, "mean_absolute_difference_as_percent_of_the_mean_size": 35.2, "mean_absolute_difference_in_changes_between_members_as_percent_of_their_mean_size": 93.8}}}]}